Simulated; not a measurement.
{"material": "P-3m1 SrZn₂As₂(10-11) on P-62m SrAs(10-10)", "family": "junctions of semiconductors and insulators", "design": {"substrate": "SrAs", "film": "SrZn2As2", "fit": 1}, "method": "One abrupt interface between two stoichiometric slabs in vacuum, at 0 K, with the film strained to the substrate. Indices are on the axes of each space group's standard setting. Each crystal was relaxed beforehand in r²SCAN+rVV10 in VASP. The learned potential PET-MAD ranked its faces and endings, and with D3 chose the arrangement, and but for magnetic metals and some other magnets set the film's thinning and inner displacements and each slab's far face, which DFT holds as they are. r²SCAN+rVV10 in our DFT code (PAW, 480 eV, dipole correction) relaxed up to 6 Å on each side of the interface, and the same atoms of each slab alone, for up to three pairs of endings. The values are those of the pair with the highest work of separation less the cost of its two cuts, which is the potential's less what the bare slabs gain in DFT. Band edges are those of the unstrained bulk crystals in HSE06, plus any spin–orbit shift from r²SCAN in VASP, lined up by the atoms' potentials in each slab's middle, and followed to the interface along any field there.", "check_against_measurements": {"summary": "The valence offsets were compared with published measurements on 103 pairs, whatever face was measured, and the conduction offsets on 40, many of them derived from measured gaps. They were 0.91 and 0.93 eV off (root mean square). Half of the valence offsets were within 0.38 eV, but 19 missed by over 1 eV, and the worst by 3.9 eV. Sorted afterwards, those with a face that is said to be made neutral by a partly filled plane, or with a warning of a field, did no better than predicting no change, and those with a gap of over 6 eV were about 1.2 eV off. The work and the dipole are unchecked. About a fifth of the library was added after this comparison: most of its magnets, ordered alloys and semimetals, every crystal of over 24 atoms, and those with Pr, Nd or a noble gas.", "properties": {"valence offset": {"bar": "missed, with a mean error in a change of 0.92 eV, against a bar of 0.35 and 1.76 for predicting no change", "least_change_taken_as_resolved": "0.95 eV"}, "conduction offset": {"bar": "missed, with a mean error in a change of 0.70 eV, against a bar of 0.35 and 1.42 for predicting no change", "least_change_taken_as_resolved": "0.95 eV"}}}, "warnings": ["Nothing tests how far the two crystals would react in time, or whether this interface could be grown. Other faces, endings or oxygen contents can give very different values."], "caution": "Some of these results are doubtful; see the notes after them.", "substrate": {"formula": "SrAs", "space_group": "P-62m", "lattice_lengths_A": [8.263, 8.263, 6.242], "face": "(10-10)", "cells_in_the_ending": 1, "outer_planes_before_relaxing": "SrAs₂, Sr at 0.3 Å, Sr₂As₂ at 2.5 Å", "on_the_relaxed_bare_face": "each element's outermost atom lies at a depth of 0.0 Å for Sr and 0.0 Å for As", "hse06_gap_eV": 0.57, "r2scan_rvv10_gap_without_spin_orbit_coupling_eV": 0.3, "spin_orbit_coupling_included": true, "bare_ionisation_energy_eV": 3.25, "bare_electron_affinity_eV": 2.68}, "film": {"formula": "SrZn2As2", "space_group": "P-3m1", "lattice_lengths_A": [4.202, 4.202, 7.247], "face": "(10-11)", "cells_in_the_ending": 1, "outer_planes_before_relaxing": "Zn, SrAs at 0.9 Å, As at 1.2 Å, Zn at 1.9 Å", "on_the_relaxed_bare_face": "each element's outermost atom lies at a depth of 0.0 Å for Zn, 0.1 Å for As and 0.3 Å for Sr", "note": "The lattice lengths are the unstrained crystal's, and the bare levels the strained film's.", "hse06_gap_eV": 1.09, "r2scan_rvv10_gap_without_spin_orbit_coupling_eV": 0.73, "spin_orbit_coupling_included": true, "bare_ionisation_energy_eV": 3.86, "bare_electron_affinity_eV": 2.78}, "fit": "3 cells of SrZn₂As₂(10-11) on 2 of SrAs(10-10), with [01-1-1] along [1-213], in 103.2 Å² and 201 atoms; the film is strained by +1.9% and −1.0% in the plane and +0.0% along its normal", "values": {"valence_offset_eV": -0.04, "conduction_offset_eV": 0.47, "work_of_separation_J_per_m2": 1.05, "shortest_distance_across_A": 3.0, "interface_dipole_eV": 0.58, "alignment": "between types I and II, as the two valence edges are nearly level"}, "standard_errors": {}, "definitions": {"valence_offset_eV": "The film's valence edge less the substrate's.", "conduction_offset_eV": "The film's conduction edge less the substrate's.", "work_of_separation_J_per_m2": "The energy to part the interface into two relaxed slabs, with the film still strained.", "shortest_distance_across_A": "The shortest distance between an atom of the substrate and one of the film.", "interface_dipole_eV": "How far joining raises the film's levels against the substrate's, from where a common vacuum level puts them."}, "search": ["the learned potential PET-MAD, with D3's dispersion, relaxed 32 placings, and has a work of separation of 1.07 J/m² for this one", "SrAs ends, before relaxing and in one cell of its face, in SrAs₂, Sr at 0.3 Å, Sr₂As₂ at 2.5 Å", "SrZn₂As₂ ends, before relaxing and in one cell of its face, in Zn, SrAs at 0.9 Å, As at 1.2 Å, Zn at 1.9 Å"], "other_endings": [], "bonding": "shortest distance across 3.00 Å (Sr–As, the film's atom first); contacts within 1.17 times their covalent radii and 0.7 Å of both atoms' shortest: Sr–As 3.9 per nm² at 3.00–3.23 Å, As–Sr 4.8 per nm² at 3.22–3.61 Å, Zn–Sr 3.9 per nm² at 3.49–3.71 Å, Sr–Sr 1.0 per nm² at 3.79 Å", "structure": {"cell_A": [[6.242, 8.263, 0.0], [-6.242, 8.263, 0.0], [0.0, 0.0, 64.0]], "symbols": "Sr As As Sr Sr Sr As As Sr As As Sr Sr As As Sr Sr Sr As As Sr As As Sr Sr As As Sr Sr Sr As As Sr As As Sr Sr As As Sr Sr Sr As As Sr As As Sr Sr As As Sr Sr Sr As As Sr As As Sr Sr As As Sr Sr Sr As As Sr As As Sr Sr As As Sr Sr Sr As As Sr As As Sr Sr As As Sr Sr Sr As As Sr As As Sr Zn As Sr As Zn Zn As Sr As Zn Zn As Sr As Zn Zn As Sr As Zn Zn As Sr As Zn Zn As Sr As Zn Zn As Sr As Zn Zn As Sr As Zn Zn As Sr As Zn Zn As Sr As Zn Zn As Sr As Zn Zn As Sr As Zn Zn As Sr As Zn Zn As Sr As Zn Zn As Sr As Zn Zn As Sr As Zn Zn As Sr As Zn Zn As Sr As Zn Zn As Sr As Zn Zn As Sr As Zn Zn As Sr As Zn", "substrate_atoms": 96, "positions_from_the_learned_potential_A": [[-3.12, 10.59, 7.47], [4.99, 8.29, 7.55], [1.25, 8.29, 7.56], [0.0, 5.6, 7.69], [-0.0, 1.59, 9.91], [3.12, 7.09, 9.85], [-1.86, 12.41, 9.75], [1.87, 4.14, 9.75], [-0.0, 5.41, 12.06], [-1.28, 8.26, 12.22], [-4.97, 8.26, 12.22], [-3.12, 10.93, 12.38], [3.12, 6.8, 14.45], [-1.28, 12.39, 14.61], [1.28, 4.13, 14.61], [-0.0, 1.28, 14.77], [-0.0, 5.7, 16.99], [-3.12, 11.2, 16.99], [-1.88, 8.26, 16.99], [-4.37, 8.26, 16.99], [0.0, 1.28, 19.21], [-1.28, 12.39, 19.38], [1.28, 4.13, 19.38], [3.12, 6.8, 19.53], [-3.12, 10.93, 21.61], [4.97, 8.26, 21.76], [1.28, 8.26, 21.76], [0.0, 5.41, 21.93], [0.0, 1.57, 24.15], [3.12, 7.06, 24.15], [-1.88, 12.39, 24.15], [1.88, 4.13, 24.15], [-0.0, 5.41, 26.37], [-1.28, 8.26, 26.54], [-4.97, 8.26, 26.54], [-3.12, 10.93, 26.69], [3.12, 6.8, 28.77], [-1.28, 12.39, 28.92], [1.28, 4.13, 28.92], [0.0, 1.28, 29.09], [-0.06, 5.74, 31.24], [-3.12, 11.2, 31.31], [-1.87, 8.29, 31.39], [-4.36, 8.29, 31.39], [-0.08, 1.4, 33.5], [-1.15, 12.41, 33.51], [1.16, 4.15, 33.52], [3.12, 6.48, 33.71], [3.12, 10.59, 7.47], [-1.25, 8.29, 7.55], [-5.0, 8.29, 7.56], [0.0, 13.87, 7.69], [-0.0, 9.85, 9.91], [-3.12, 7.09, 9.85], [-1.86, 4.14, 9.75], [1.87, 12.41, 9.75], [-0.0, 13.68, 12.06], [4.97, 8.26, 12.22], [1.28, 8.26, 12.22], [3.12, 10.93, 12.38], [-3.12, 6.8, 14.45], [-1.28, 4.13, 14.61], [1.28, 12.39, 14.61], [-0.0, 9.54, 14.77], [0.0, 13.96, 16.99], [3.12, 11.2, 16.99], [4.37, 8.26, 16.99], [1.88, 8.26, 16.99], [-0.0, 9.54, 19.21], [-1.28, 4.13, 19.38], [1.28, 12.39, 19.38], [-3.12, 6.8, 19.53], [3.12, 10.93, 21.61], [-1.28, 8.26, 21.76], [-4.97, 8.26, 21.76], [-0.0, 13.68, 21.93], [0.0, 9.83, 24.15], [-3.12, 7.06, 24.15], [-1.88, 4.13, 24.15], [1.88, 12.39, 24.15], [0.0, 13.68, 26.37], [4.97, 8.26, 26.54], [1.28, 8.26, 26.54], [3.12, 10.93, 26.69], [-3.12, 6.8, 28.77], [-1.28, 4.13, 28.92], [1.28, 12.39, 28.92], [0.0, 9.54, 29.09], [0.06, 14.0, 31.24], [3.12, 11.18, 31.25], [4.37, 8.24, 31.34], [1.88, 8.24, 31.34], [0.1, 9.66, 33.5], [-1.37, 4.16, 33.52], [1.37, 12.42, 33.53], [-3.11, 6.76, 33.96], [-0.97, 9.2, 56.53], [1.11, 7.94, 56.41], [-0.97, 5.64, 56.22], [-0.97, 11.57, 56.05], [1.11, 10.46, 55.11], [1.11, 7.51, 53.9], [-0.97, 6.26, 53.16], [1.11, 3.92, 52.93], [1.11, 9.82, 52.7], [-0.97, 8.58, 51.99], [-0.97, 5.83, 50.66], [1.11, 4.6, 49.9], [1.11, 10.5, 49.7], [-0.97, 8.15, 49.49], [1.11, 6.91, 48.74], [1.11, 4.17, 47.41], [1.11, 11.2, 46.65], [-0.97, 8.84, 46.45], [1.11, 6.48, 46.24], [-0.97, 5.25, 45.49], [1.11, 10.77, 44.16], [-0.97, 9.53, 43.4], [1.11, 7.17, 43.19], [-0.97, 4.82, 42.99], [-0.97, 11.85, 42.24], [-0.97, 9.1, 40.91], [1.1, 7.85, 40.2], [-0.99, 5.47, 39.95], [-0.99, 11.42, 39.7], [1.11, 10.2, 39.07], [1.05, 7.24, 37.81], [-1.06, 6.17, 36.84], [-0.91, 12.17, 36.5], [1.07, 9.7, 36.55], [-1.07, 8.54, 36.58], [3.19, 9.2, 56.53], [5.27, 7.94, 56.41], [3.19, 5.64, 56.22], [3.19, 11.57, 56.05], [-0.97, 2.2, 55.11], [5.27, 7.51, 53.9], [3.19, 6.26, 53.16], [-0.97, 12.18, 52.93], [-0.97, 1.56, 52.7], [3.19, 8.58, 51.99], [3.19, 5.83, 50.66], [-0.97, 12.86, 49.9], [-0.97, 2.24, 49.7], [3.19, 8.15, 49.49], [-0.97, 15.17, 48.74], [-0.97, 12.43, 47.41], [-0.97, 2.93, 46.65], [3.19, 8.84, 46.45], [-0.97, 14.75, 46.24], [3.19, 5.25, 45.49], [-0.97, 2.51, 44.16], [3.19, 9.53, 43.4], [5.27, 7.17, 43.19], [3.19, 4.82, 42.99], [3.19, 11.85, 42.24], [3.19, 9.1, 40.91], [5.27, 7.85, 40.21], [3.18, 5.49, 39.96], [3.18, 11.43, 39.69], [-0.97, 1.94, 39.08], [5.3, 7.25, 37.81], [3.18, 6.17, 36.88], [3.16, 12.0, 36.19], [-0.96, 1.44, 36.56], [3.18, 8.54, 36.52], [-5.13, 9.2, 56.53], [-3.05, 7.94, 56.41], [1.11, 13.9, 56.22], [1.11, 3.31, 56.05], [-3.05, 10.46, 55.11], [-3.05, 7.51, 53.9], [1.11, 14.53, 53.16], [3.19, 12.18, 52.93], [-3.05, 9.82, 52.7], [-5.13, 8.58, 51.99], [1.11, 14.1, 50.66], [-3.05, 4.6, 49.9], [-3.05, 10.5, 49.7], [-5.13, 8.15, 49.49], [-3.05, 6.91, 48.74], [-3.05, 4.17, 47.41], [-3.05, 11.2, 46.65], [-5.13, 8.84, 46.45], [-3.05, 6.48, 46.24], [1.11, 13.51, 45.49], [-3.05, 10.77, 44.16], [-5.13, 9.53, 43.4], [-3.05, 7.17, 43.19], [1.11, 13.08, 42.99], [1.11, 3.58, 42.24], [-5.14, 9.1, 40.91], [-3.06, 7.88, 40.23], [1.11, 13.74, 39.96], [1.12, 3.15, 39.7], [-3.05, 10.17, 38.94], [-3.06, 7.15, 37.91], [1.17, 14.44, 36.84], [1.03, 3.89, 36.52], [-3.06, 9.84, 36.35], [-5.07, 8.55, 36.57]], "relaxed_positions_A": [[-3.12, 10.59, 7.47], [4.99, 8.29, 7.55], [1.25, 8.29, 7.56], [0.0, 5.6, 7.69], [-0.0, 1.59, 9.91], [3.12, 7.09, 9.85], [-1.86, 12.41, 9.75], [1.87, 4.14, 9.75], [0.0, 5.41, 12.06], [-1.28, 8.26, 12.22], [-4.97, 8.26, 12.22], [-3.12, 10.93, 12.38], [3.12, 6.8, 14.45], [-1.28, 12.39, 14.61], [1.28, 4.13, 14.61], [0.0, 1.28, 14.77], [0.0, 5.7, 16.99], [-3.12, 11.2, 16.99], [-1.88, 8.26, 16.99], [-4.37, 8.26, 16.99], [0.0, 1.28, 19.21], [-1.28, 12.39, 19.38], [1.28, 4.13, 19.38], [3.12, 6.8, 19.53], [-3.12, 10.93, 21.61], [4.97, 8.26, 21.76], [1.28, 8.26, 21.76], [0.0, 5.41, 21.93], [0.0, 1.57, 24.15], [3.12, 7.06, 24.15], [-1.88, 12.39, 24.15], [1.88, 4.13, 24.15], [0.0, 5.41, 26.37], [-1.28, 8.26, 26.54], [-4.97, 8.26, 26.54], [-3.12, 10.93, 26.69], [3.12, 6.8, 28.77], [-1.28, 12.39, 28.92], [1.28, 4.13, 28.92], [0.0, 1.28, 29.09], [-0.05, 5.74, 31.24], [-3.12, 11.22, 31.33], [-1.87, 8.29, 31.39], [-4.36, 8.29, 31.39], [-0.08, 1.42, 33.47], [-1.16, 12.43, 33.54], [1.16, 4.17, 33.54], [3.12, 6.5, 33.71], [3.12, 10.59, 7.47], [-1.25, 8.29, 7.55], [-5.0, 8.29, 7.56], [0.0, 13.87, 7.69], [-0.0, 9.85, 9.91], [-3.12, 7.09, 9.85], [-1.86, 4.14, 9.75], [1.87, 12.41, 9.75], [0.0, 13.68, 12.06], [4.97, 8.26, 12.22], [1.28, 8.26, 12.22], [3.12, 10.93, 12.38], [-3.12, 6.8, 14.45], [-1.28, 4.13, 14.61], [1.28, 12.39, 14.61], [0.0, 9.54, 14.77], [0.0, 13.96, 16.99], [3.12, 11.2, 16.99], [4.37, 8.26, 16.99], [1.88, 8.26, 16.99], [0.0, 9.54, 19.21], [-1.28, 4.13, 19.38], [1.28, 12.39, 19.38], [-3.12, 6.8, 19.53], [3.12, 10.93, 21.61], [-1.28, 8.26, 21.76], [-4.97, 8.26, 21.76], [0.0, 13.68, 21.93], [0.0, 9.83, 24.15], [-3.12, 7.06, 24.15], [-1.88, 4.13, 24.15], [1.88, 12.39, 24.15], [0.0, 13.68, 26.37], [4.97, 8.26, 26.54], [1.28, 8.26, 26.54], [3.12, 10.93, 26.69], [-3.12, 6.8, 28.77], [-1.28, 4.13, 28.92], [1.28, 12.39, 28.92], [0.0, 9.54, 29.09], [0.06, 14.0, 31.24], [3.12, 11.2, 31.26], [4.37, 8.25, 31.34], [1.88, 8.25, 31.34], [0.09, 9.68, 33.48], [-1.36, 4.18, 33.55], [1.37, 12.44, 33.56], [-3.11, 6.77, 33.97], [-0.98, 9.18, 56.55], [1.1, 7.93, 56.42], [-0.98, 5.62, 56.24], [-0.98, 11.56, 56.07], [1.1, 10.45, 55.12], [1.1, 7.5, 53.91], [-0.98, 6.25, 53.18], [1.1, 3.9, 52.94], [1.1, 9.81, 52.72], [-0.98, 8.56, 52.0], [-0.98, 5.82, 50.67], [1.1, 4.58, 49.92], [1.1, 10.49, 49.71], [-0.98, 8.13, 49.51], [1.1, 6.9, 48.75], [1.1, 4.15, 47.42], [1.1, 11.18, 46.67], [-0.98, 8.82, 46.46], [1.1, 6.47, 46.26], [-0.98, 5.23, 45.5], [1.1, 10.75, 44.17], [-0.98, 9.52, 43.42], [1.1, 7.16, 43.21], [-0.98, 4.8, 43.01], [-0.98, 11.83, 42.25], [-0.98, 9.09, 40.92], [1.09, 7.84, 40.22], [-0.99, 5.45, 39.96], [-1.0, 11.4, 39.72], [1.1, 10.2, 39.07], [1.05, 7.24, 37.81], [-1.05, 6.15, 36.86], [-0.91, 12.14, 36.51], [1.08, 9.69, 36.56], [-1.05, 8.51, 36.57], [3.18, 9.18, 56.55], [5.26, 7.93, 56.42], [3.18, 5.62, 56.24], [3.18, 11.56, 56.07], [-0.98, 2.18, 55.12], [5.26, 7.5, 53.91], [3.18, 6.25, 53.18], [-0.98, 12.16, 52.94], [-0.98, 1.54, 52.72], [3.18, 8.56, 52.0], [3.18, 5.82, 50.67], [-0.98, 12.84, 49.92], [-0.98, 2.22, 49.71], [3.18, 8.13, 49.51], [-0.98, 15.16, 48.75], [-0.98, 12.42, 47.42], [-0.98, 2.92, 46.67], [3.18, 8.82, 46.46], [-0.98, 14.73, 46.26], [3.18, 5.23, 45.5], [-0.98, 2.49, 44.17], [3.18, 9.52, 43.42], [5.26, 7.16, 43.21], [3.18, 4.8, 43.01], [3.18, 11.83, 42.25], [3.18, 9.09, 40.92], [5.26, 7.84, 40.22], [3.18, 5.47, 39.97], [3.18, 11.4, 39.72], [-0.98, 1.94, 39.08], [5.3, 7.25, 37.82], [3.18, 6.15, 36.91], [3.17, 11.98, 36.21], [-0.97, 1.44, 36.57], [3.18, 8.52, 36.58], [-5.14, 9.18, 56.55], [-3.06, 7.93, 56.42], [1.1, 13.88, 56.24], [1.1, 3.29, 56.07], [-3.06, 10.45, 55.12], [-3.06, 7.5, 53.91], [1.1, 14.51, 53.18], [3.18, 12.16, 52.94], [-3.06, 9.81, 52.72], [-5.14, 8.56, 52.0], [1.1, 14.08, 50.67], [-3.06, 4.58, 49.92], [-3.06, 10.49, 49.71], [-5.14, 8.13, 49.51], [-3.06, 6.9, 48.75], [-3.07, 4.15, 47.42], [-3.06, 11.18, 46.67], [-5.14, 8.82, 46.46], [-3.06, 6.47, 46.26], [1.1, 13.49, 45.5], [-3.07, 10.75, 44.17], [-5.14, 9.52, 43.42], [-3.06, 7.16, 43.21], [1.1, 13.07, 43.01], [1.1, 3.57, 42.25], [-5.15, 9.09, 40.92], [-3.06, 7.87, 40.23], [1.1, 13.72, 39.96], [1.12, 3.14, 39.72], [-3.06, 10.16, 38.94], [-3.06, 7.18, 37.89], [1.16, 14.43, 36.86], [1.04, 3.87, 36.53], [-3.06, 9.81, 36.36], [-5.08, 8.53, 36.57]], "largest_force_eV_per_A": 0.026}, "notes_on_the_results": {"warnings": ["Alone, the slab of SrAs has states deep in its gap, as a face that isn't fully reconstructed does. Its bare levels, the dipole and the work may therefore be far from a real surface's, and so may the line-up where the crystals hardly bond."]}, "run_times": ["structure search with the learned potential PET-MAD and D3 (201 atoms): 277 s on 16 vCPUs (AMD EPYC).", "r²SCAN+rVV10 potentials and edges of a bulk crystal in our DFT code, 2 runs (5 to 12 atoms): 5 to 8 s each on 16 vCPUs (AMD EPYC).", "HSE06 band edges of a bulk crystal in our DFT code, 2 runs (5 to 12 atoms): 7 to 22 s each on 16 vCPUs (AMD EPYC).", "r²SCAN+rVV10 relaxation of a slab in our DFT code, 3 runs (96 to 201 atoms): 215 to 996 s each on 16 vCPUs (Intel Xeon).", "r²SCAN+rVV10 single point of a slab in our DFT code, 3 runs (96 to 201 atoms): 147 to 544 s each on 16 vCPUs (Intel Xeon)."]}